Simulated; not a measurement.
{"material": "Fm-3m Li₂O(111) on I4₁/amd NbBO₄(100)", "family": "junctions of semiconductors and insulators", "design": {"substrate": "NbBO4", "film": "Li2O", "fit": 1}, "method": "One abrupt interface between two stoichiometric slabs in vacuum, at 0 K, with the film strained to the substrate. Indices are on the axes of each space group's standard setting. Each crystal was relaxed beforehand in r²SCAN+rVV10 in VASP. The learned potential PET-MAD ranked its faces and endings, and with D3 chose the arrangement, and but for magnetic metals and some other magnets set the film's thinning and inner displacements and each slab's far face, which DFT holds as they are. r²SCAN+rVV10 in our DFT code (PAW, 480 eV, dipole correction) relaxed up to 6 Å on each side of the interface, and the same atoms of each slab alone, for up to three pairs of endings. The values are those of the pair with the highest work of separation less the cost of its two cuts, which is the potential's less what the bare slabs gain in DFT. Band edges are those of the unstrained bulk crystals in HSE06, plus any spin–orbit shift from r²SCAN in VASP, lined up by the atoms' potentials in each slab's middle, and followed to the interface along any field there.", "check_against_measurements": {"summary": "The valence offsets were compared with published measurements on 103 pairs, whatever face was measured, and the conduction offsets on 40, many of them derived from measured gaps. They were 0.91 and 0.93 eV off (root mean square). Half of the valence offsets were within 0.38 eV, but 19 missed by over 1 eV, and the worst by 3.9 eV. Sorted afterwards, those with a face that is said to be made neutral by a partly filled plane, or with a warning of a field, did no better than predicting no change, and those with a gap of over 6 eV were about 1.2 eV off. The work and the dipole are unchecked. About a fifth of the library was added after this comparison: most of its magnets, ordered alloys and semimetals, every crystal of over 24 atoms, and those with Pr, Nd or a noble gas.", "properties": {"valence offset": {"bar": "missed, with a mean error in a change of 0.92 eV, against a bar of 0.35 and 1.76 for predicting no change", "least_change_taken_as_resolved": "0.95 eV"}, "conduction offset": {"bar": "missed, with a mean error in a change of 0.70 eV, against a bar of 0.35 and 1.42 for predicting no change", "least_change_taken_as_resolved": "0.95 eV"}}}, "known_limit": "Our DFT code often warns that a k-mesh, which is shifted off Γ, lacks the crystal's symmetry. For 107 bulk crystals with that warning, the HSE06 gaps were within 0.1 eV of VASP's. Its effect on the slabs is untested.", "warnings": ["Nothing tests how far the two crystals would react in time, or whether this interface could be grown. Other faces, endings or oxygen contents can give very different values."], "caution": "Some of these results are doubtful; see the notes after them.", "substrate": {"formula": "NbBO4", "space_group": "I4_1/amd", "lattice_lengths_A": [6.216, 6.216, 5.482], "face": "(100)", "cells_in_the_ending": 1, "outer_planes_before_relaxing": "O₂, Nb₂B₂O₄ at 1.1 Å, O₂ at 2.2 Å", "on_the_relaxed_bare_face": "each element's outermost atom lies at a depth of 0.0 Å for O, 1.0 Å for B and 1.1 Å for Nb", "hse06_gap_eV": 4.3, "r2scan_rvv10_gap_without_spin_orbit_coupling_eV": 3.18, "spin_orbit_coupling_included": true, "bare_ionisation_energy_eV": 8.84, "bare_electron_affinity_eV": 4.53}, "film": {"formula": "Li2O", "space_group": "Fm-3m", "lattice_lengths_A": [4.565, 4.565, 4.565], "face": "(111)", "cells_in_the_ending": 1, "outer_planes_before_relaxing": "Li, O at 0.7 Å, Li at 1.3 Å, Li at 2.6 Å", "on_the_relaxed_bare_face": "each element's outermost atom lies at a depth of 0.0 Å for Li and 0.6 Å for O", "note": "The lattice lengths are the unstrained crystal's, and the bare levels the strained film's.", "hse06_gap_eV": 6.67, "r2scan_rvv10_gap_without_spin_orbit_coupling_eV": 5.72, "spin_orbit_coupling_included": false, "bare_ionisation_energy_eV": 4.67, "bare_electron_affinity_eV": -2.0}, "fit": "4 cells of Li₂O(111) on 1 of NbBO₄(100), with [1-21] along [001], in 34.1 Å² and 156 atoms; the film is strained by −1.9% and −3.7% in the plane and +1.5% along its normal", "values": {"valence_offset_eV": -0.52, "conduction_offset_eV": 1.84, "work_of_separation_J_per_m2": 1.45, "shortest_distance_across_A": 1.74, "interface_dipole_eV": -4.69, "alignment": "straddling (type I), with the lower conduction edge in NbBO₄ and the higher valence edge in NbBO₄"}, "standard_errors": {}, "definitions": {"valence_offset_eV": "The film's valence edge less the substrate's.", "conduction_offset_eV": "The film's conduction edge less the substrate's.", "work_of_separation_J_per_m2": "The energy to part the interface into two relaxed slabs, with the film still strained.", "shortest_distance_across_A": "The shortest distance between an atom of the substrate and one of the film.", "interface_dipole_eV": "How far joining raises the film's levels against the substrate's, from where a common vacuum level puts them."}, "search": ["the learned potential PET-MAD, with D3's dispersion, relaxed 32 placings, and has a work of separation of 1.50 J/m² for this one", "NbBO₄ ends, before relaxing and in one cell of its face, in O₂, Nb₂B₂O₄ at 1.1 Å, O₂ at 2.2 Å", "Li₂O ends, before relaxing and in one cell of its face, in Li, O at 0.7 Å, Li at 1.3 Å, Li at 2.6 Å"], "other_endings": [], "bonding": "shortest distance across 1.74 Å (Li–O, the film's atom first); contacts within 1.17 times their covalent radii and 0.7 Å of both atoms' shortest: Li–O 23.5 per nm² at 1.74–2.16 Å, O–Nb 5.9 per nm² at 2.04–2.11 Å", "structure": {"cell_A": [[5.482, 0.0, 0.0], [0.0, 6.216, 0.0], [0.0, 0.0, 50.4]], "symbols": "O O Nb Nb B B O O O O O O O O Nb Nb B B O O O O O O O O Nb Nb B B O O O O O O O O Nb Nb B B O O O O O O O O Nb Nb B B O O O O O O O O Nb Nb B B O O O O O O Li O Li Li O Li Li O Li Li O Li Li O Li Li O Li Li O Li Li O Li Li O Li Li O Li Li O Li Li O Li Li O Li Li O Li Li O Li Li O Li Li O Li Li O Li Li O Li Li O Li Li O Li Li O Li Li O Li Li O Li Li O Li Li O Li Li O Li Li O Li", "substrate_atoms": 72, "positions_from_the_learned_potential_A": [[4.4, 3.11, 6.79], [5.2, 0.0, 6.79], [1.28, 6.21, 7.92], [2.83, 3.11, 7.92], [5.46, 3.1, 7.76], [4.13, 6.21, 7.76], [0.99, 2.02, 7.74], [3.12, 1.08, 7.74], [0.99, 4.19, 7.74], [3.12, 5.13, 7.74], [5.02, 6.21, 9.02], [4.58, 3.11, 9.02], [1.77, 6.21, 9.88], [2.35, 3.11, 9.88], [4.12, 3.11, 10.99], [5.47, 0.0, 10.99], [2.74, 6.22, 11.0], [1.38, 3.11, 11.0], [3.69, 5.1, 11.0], [0.42, 4.22, 11.0], [3.69, 1.11, 11.0], [0.42, 2.0, 11.0], [2.33, 3.11, 12.1], [1.78, 0.0, 12.1], [4.52, 3.11, 12.99], [5.07, 0.0, 12.99], [1.37, 0.0, 14.1], [2.74, 3.11, 14.1], [0.0, 3.11, 14.1], [4.11, 0.0, 14.1], [0.96, 2.0, 14.1], [3.15, 1.11, 14.1], [0.96, 4.22, 14.1], [3.15, 5.11, 14.1], [5.07, 0.0, 15.21], [4.52, 3.11, 15.21], [1.78, 0.0, 16.1], [2.33, 3.11, 16.1], [4.11, 3.11, 17.21], [0.0, 0.0, 17.21], [2.74, 0.0, 17.21], [1.37, 3.11, 17.21], [3.7, 5.11, 17.21], [0.41, 4.22, 17.21], [3.7, 1.11, 17.21], [0.41, 2.0, 17.21], [2.33, 3.11, 18.32], [1.78, 0.0, 18.32], [4.52, 3.11, 19.21], [5.07, 0.0, 19.21], [1.36, 6.22, 20.32], [2.75, 3.11, 20.32], [5.48, 3.11, 20.33], [4.11, 6.22, 20.32], [0.95, 2.0, 20.32], [3.15, 1.11, 20.31], [0.95, 4.22, 20.32], [3.15, 5.11, 20.31], [5.06, 0.0, 21.43], [4.53, 3.11, 21.44], [1.78, 6.22, 22.29], [2.34, 3.11, 22.29], [4.11, 3.11, 23.5], [5.46, 0.0, 23.47], [2.72, 6.22, 23.37], [1.38, 3.11, 23.35], [3.69, 5.1, 23.42], [0.42, 4.24, 23.39], [3.69, 1.12, 23.42], [0.42, 1.98, 23.39], [2.21, 3.11, 24.51], [1.83, 6.21, 24.5], [1.74, 3.11, 43.61], [2.66, 1.56, 42.96], [0.83, 4.67, 42.29], [2.65, 1.56, 40.96], [0.82, 4.67, 40.29], [1.74, 3.11, 39.63], [0.81, 4.67, 38.32], [1.73, 3.11, 37.65], [2.65, 1.56, 36.98], [1.73, 3.11, 35.65], [2.64, 1.56, 34.97], [0.82, 4.67, 34.3], [2.64, 1.56, 32.97], [0.82, 4.67, 32.3], [1.73, 3.11, 31.63], [0.86, 4.67, 30.29], [1.72, 3.11, 29.59], [2.78, 1.53, 28.86], [1.78, 3.11, 27.73], [4.68, 3.11, 25.42], [1.29, 4.61, 25.36], [1.74, 0.0, 43.61], [2.66, 4.67, 42.96], [0.83, 1.56, 42.29], [2.65, 4.66, 40.96], [0.82, 1.56, 40.29], [1.74, 0.0, 39.63], [0.81, 1.56, 38.32], [1.73, 0.0, 37.65], [2.65, 4.67, 36.98], [1.73, 0.0, 35.65], [2.64, 4.67, 34.97], [0.82, 1.56, 34.3], [2.64, 4.67, 32.97], [0.82, 1.56, 32.3], [1.73, 0.0, 31.63], [0.86, 1.55, 30.29], [1.72, 0.0, 29.58], [2.79, 4.69, 28.86], [1.74, 0.0, 27.63], [5.04, 6.21, 25.49], [1.3, 1.6, 25.36], [4.48, 4.67, 43.61], [5.4, 3.11, 42.96], [3.57, 0.0, 42.29], [5.39, 3.11, 40.96], [3.57, 0.0, 40.29], [4.48, 4.67, 39.63], [3.56, 0.0, 38.32], [4.47, 4.67, 37.65], [5.39, 3.11, 36.98], [4.47, 4.67, 35.65], [5.39, 3.11, 34.97], [3.56, 0.0, 34.3], [5.38, 3.11, 32.97], [3.56, 0.0, 32.3], [4.47, 4.67, 31.63], [3.51, 0.0, 30.35], [4.48, 4.67, 29.69], [5.29, 3.11, 29.13], [4.41, 4.69, 26.4], [2.51, 4.67, 26.96], [3.01, 6.21, 25.86], [4.48, 1.56, 43.61], [5.4, 0.0, 42.96], [3.57, 3.11, 42.29], [5.39, 0.0, 40.96], [3.57, 3.11, 40.29], [4.48, 1.56, 39.63], [3.56, 3.11, 38.32], [4.47, 1.56, 37.65], [5.39, 0.0, 36.98], [4.47, 1.56, 35.65], [5.39, 0.0, 34.97], [3.56, 3.11, 34.3], [5.38, 0.0, 32.97], [3.56, 3.11, 32.3], [4.47, 1.56, 31.63], [3.5, 3.11, 30.34], [4.48, 1.55, 29.69], [5.29, 0.0, 29.11], [4.41, 1.53, 26.39], [2.51, 1.55, 26.95], [2.97, 3.11, 26.07]], "relaxed_positions_A": [[4.4, 3.11, 6.79], [5.2, 0.0, 6.79], [1.28, 6.21, 7.92], [2.83, 3.11, 7.92], [5.46, 3.1, 7.76], [4.13, 6.21, 7.76], [0.99, 2.02, 7.74], [3.12, 1.08, 7.74], [0.99, 4.19, 7.74], [3.12, 5.13, 7.74], [5.02, 6.21, 9.02], [4.58, 3.11, 9.02], [1.77, 6.21, 9.88], [2.35, 3.11, 9.88], [4.12, 3.11, 10.99], [5.47, 0.0, 10.99], [2.74, 6.22, 11.0], [1.38, 3.11, 11.0], [3.69, 5.1, 11.0], [0.42, 4.22, 11.0], [3.69, 1.11, 11.0], [0.42, 2.0, 11.0], [2.33, 3.11, 12.1], [1.78, 0.0, 12.1], [4.52, 3.11, 12.99], [5.07, 0.0, 12.99], [1.37, 0.0, 14.1], [2.74, 3.11, 14.1], [0.0, 3.11, 14.1], [4.11, 0.0, 14.1], [0.96, 2.0, 14.1], [3.15, 1.11, 14.1], [0.96, 4.22, 14.1], [3.15, 5.11, 14.1], [5.07, 0.0, 15.21], [4.52, 3.11, 15.21], [1.78, 0.0, 16.1], [2.33, 3.11, 16.1], [4.11, 3.11, 17.21], [0.0, 0.0, 17.21], [2.74, 0.0, 17.21], [1.37, 3.11, 17.21], [3.7, 5.11, 17.21], [0.41, 4.22, 17.21], [3.7, 1.11, 17.21], [0.41, 2.0, 17.21], [2.33, 3.11, 18.32], [1.78, 0.0, 18.32], [4.52, 3.11, 19.21], [5.07, 0.0, 19.21], [1.36, 6.22, 20.31], [2.75, 3.11, 20.31], [5.48, 3.11, 20.33], [4.11, 6.22, 20.32], [0.96, 2.0, 20.32], [3.15, 1.11, 20.31], [0.95, 4.22, 20.32], [3.15, 5.11, 20.31], [5.06, 0.0, 21.44], [4.53, 3.11, 21.45], [1.78, 6.22, 22.29], [2.34, 3.11, 22.3], [4.1, 3.11, 23.49], [5.47, 0.0, 23.45], [2.72, 6.22, 23.37], [1.38, 3.11, 23.36], [3.69, 5.1, 23.43], [0.42, 4.23, 23.4], [3.69, 1.12, 23.43], [0.42, 1.98, 23.4], [2.22, 3.11, 24.52], [1.82, 6.22, 24.5], [1.75, 3.11, 43.68], [2.66, 1.56, 43.03], [0.84, 4.66, 42.36], [2.65, 1.55, 41.04], [0.83, 4.66, 40.37], [1.74, 3.11, 39.71], [0.82, 4.66, 38.4], [1.74, 3.11, 37.73], [2.65, 1.56, 37.06], [1.73, 3.11, 35.72], [2.65, 1.56, 35.05], [0.83, 4.66, 34.38], [2.65, 1.56, 33.05], [0.82, 4.66, 32.38], [1.74, 3.11, 31.7], [0.87, 4.67, 30.33], [1.72, 3.11, 29.64], [2.8, 1.52, 28.89], [1.79, 3.11, 27.76], [4.7, 3.11, 25.44], [1.26, 4.6, 25.35], [1.75, 0.0, 43.68], [2.66, 4.66, 43.03], [0.84, 1.56, 42.36], [2.65, 4.66, 41.04], [0.83, 1.55, 40.37], [1.74, 0.0, 39.71], [0.82, 1.56, 38.4], [1.74, 0.0, 37.73], [2.65, 4.66, 37.06], [1.73, 0.0, 35.72], [2.65, 4.66, 35.05], [0.83, 1.56, 34.38], [2.65, 4.66, 33.05], [0.82, 1.56, 32.38], [1.74, 0.0, 31.7], [0.87, 1.55, 30.33], [1.72, 0.0, 29.63], [2.8, 4.7, 28.89], [1.73, 0.0, 27.63], [5.04, 6.22, 25.52], [1.26, 1.61, 25.35], [4.49, 4.66, 43.68], [5.4, 3.11, 43.03], [3.58, 0.0, 42.36], [5.4, 3.11, 41.04], [3.57, 0.0, 40.37], [4.48, 4.66, 39.71], [3.56, 0.0, 38.4], [4.48, 4.66, 37.73], [5.39, 3.11, 37.06], [4.48, 4.66, 35.72], [5.39, 3.11, 35.05], [3.57, 0.0, 34.38], [5.39, 3.11, 33.05], [3.57, 0.0, 32.38], [4.48, 4.66, 31.7], [3.51, 0.0, 30.4], [4.49, 4.67, 29.76], [5.29, 3.11, 29.17], [4.42, 4.68, 26.37], [2.51, 4.67, 26.99], [3.02, 6.21, 25.86], [4.49, 1.55, 43.68], [5.4, 0.0, 43.03], [3.58, 3.11, 42.36], [5.4, 0.0, 41.04], [3.57, 3.11, 40.37], [4.48, 1.55, 39.71], [3.56, 3.11, 38.4], [4.48, 1.56, 37.73], [5.39, 0.0, 37.06], [4.48, 1.56, 35.72], [5.39, 0.0, 35.05], [3.57, 3.11, 34.38], [5.39, 0.0, 33.05], [3.57, 3.11, 32.38], [4.48, 1.56, 31.7], [3.5, 3.11, 30.39], [4.49, 1.55, 29.76], [5.3, 0.0, 29.15], [4.42, 1.53, 26.36], [2.51, 1.55, 26.99], [2.98, 3.11, 26.08]], "largest_force_eV_per_A": 0.032}, "notes_on_the_results": {"warnings": ["The joined cell has rearranged, moving an atom of O in Li₂O by 1.7 Å, and another search could end elsewhere.", "The crystals have begun to react or mix, and the values include that. These atoms have lost at least half of their shortest bonds to their own crystal, and are bonded to the other: 1 O of Li₂O (from Li to Nb)."]}, "run_times": ["structure search with the learned potential PET-MAD and D3 (156 atoms): 583 s on 16 vCPUs (AMD EPYC).", "r²SCAN+rVV10 potentials and edges of a bulk crystal in our DFT code, 2 runs (3 to 12 atoms): 4 to 6 s each on 16 vCPUs (AMD EPYC).", "HSE06 band edges of a bulk crystal in our DFT code, 2 runs (3 to 12 atoms): 4 to 11 s each on 16 vCPUs (AMD EPYC).", "r²SCAN+rVV10 relaxation of a slab in our DFT code, 3 runs (72 to 156 atoms): 64 to 1,434 s each on 16 vCPUs (AMD EPYC, Intel Xeon).", "r²SCAN+rVV10 single point of a slab in our DFT code, 3 runs (72 to 156 atoms): 33 to 177 s each on 16 vCPUs (AMD EPYC, Intel Xeon)."]}